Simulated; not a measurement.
{"material": "I4/mmm Sr₃Ti₂O₇(001) on P6₃mc InN(10-10)", "family": "junctions of semiconductors and insulators", "design": {"substrate": "InN", "film": "Sr3Ti2O7", "fit": 1}, "method": "One abrupt interface between two stoichiometric slabs in vacuum, at 0 K, with the film strained to the substrate. Indices are on the axes of each space group's standard setting. Each crystal was relaxed beforehand in r²SCAN+rVV10 in VASP. The learned potential PET-MAD ranked its faces and endings, and with D3 chose the arrangement, and but for magnetic metals and some other magnets set the film's thinning and inner displacements and each slab's far face, which DFT holds as they are. r²SCAN+rVV10 in our DFT code (PAW, 480 eV, dipole correction) relaxed up to 6 Å on each side of the interface, and the same atoms of each slab alone, for up to three pairs of endings. The values are those of the pair with the highest work of separation less the cost of its two cuts, which is the potential's less what the bare slabs gain in DFT. Band edges are those of the unstrained bulk crystals in HSE06, plus any spin–orbit shift from r²SCAN in VASP, lined up by the atoms' potentials in each slab's middle, and followed to the interface along any field there.", "check_against_measurements": {"summary": "The valence offsets were compared with published measurements on 103 pairs, whatever face was measured, and the conduction offsets on 40, many of them derived from measured gaps. They were 0.91 and 0.93 eV off (root mean square). Half of the valence offsets were within 0.38 eV, but 19 missed by over 1 eV, and the worst by 3.9 eV. Sorted afterwards, those with a face that is said to be made neutral by a partly filled plane, or with a warning of a field, did no better than predicting no change, and those with a gap of over 6 eV were about 1.2 eV off. The work and the dipole are unchecked. About a fifth of the library was added after this comparison: most of its magnets, ordered alloys and semimetals, every crystal of over 24 atoms, and those with Pr, Nd or a noble gas.", "properties": {"valence offset": {"bar": "missed, with a mean error in a change of 0.92 eV, against a bar of 0.35 and 1.76 for predicting no change", "least_change_taken_as_resolved": "0.95 eV"}, "conduction offset": {"bar": "missed, with a mean error in a change of 0.70 eV, against a bar of 0.35 and 1.42 for predicting no change", "least_change_taken_as_resolved": "0.95 eV"}}}, "known_limit": "Our DFT code often warns that a k-mesh, which is shifted off Γ, lacks the crystal's symmetry. For 107 bulk crystals with that warning, the HSE06 gaps were within 0.1 eV of VASP's. Its effect on the slabs is untested.", "warnings": ["Nothing tests whether the two crystals would react, or whether this interface could be grown. Other faces, endings or oxygen contents can give very different values."], "caution": "Some of these results are doubtful; see the notes after them.", "substrate": {"formula": "InN", "space_group": "P6_3mc", "lattice_lengths_A": [3.54, 3.54, 5.723], "face": "(10-10)", "cells_in_the_ending": 1, "outer_planes_before_relaxing": "InN, InN at 1.0 Å", "hse06_gap_eV": 0.68, "r2scan_rvv10_gap_without_spin_orbit_coupling_eV": 0.04, "spin_orbit_coupling_included": true, "bare_ionisation_energy_eV": 5.9, "bare_electron_affinity_eV": 5.21}, "film": {"formula": "Sr3Ti2O7", "space_group": "I4/mmm", "lattice_lengths_A": [3.896, 3.896, 20.329], "face": "(001)", "cells_in_the_ending": 1, "outer_planes_before_relaxing": "SrO, TiO₂ at 2.0 Å", "note": "The lattice lengths are the unstrained crystal's, and the bare levels the strained film's.", "hse06_gap_eV": 3.45, "r2scan_rvv10_gap_without_spin_orbit_coupling_eV": 2.35, "spin_orbit_coupling_included": true, "bare_ionisation_energy_eV": 4.73, "bare_electron_affinity_eV": 1.27}, "fit": "4 cells of Sr₃Ti₂O₇(001) on 3 of InN(10-10), with [1-10] along [0001], in 60.8 Å² and 192 atoms; the film is strained by +3.9% and −3.6% in the plane and +0.2% along its normal", "values": {"valence_offset_eV": -1.05, "conduction_offset_eV": 1.72, "work_of_separation_J_per_m2": 1.06, "shortest_distance_across_A": 2.2, "interface_dipole_eV": -2.22, "alignment": "straddling (type I), with the lower conduction edge in InN and the higher valence edge in InN"}, "standard_errors": {}, "definitions": {"valence_offset_eV": "The film's valence edge less the substrate's.", "conduction_offset_eV": "The film's conduction edge less the substrate's.", "work_of_separation_J_per_m2": "The energy to part the interface into two relaxed slabs, with the film still strained.", "shortest_distance_across_A": "The shortest distance between an atom of the substrate and one of the film.", "interface_dipole_eV": "How far joining raises the film's levels against the substrate's, from where a common vacuum level puts them."}, "search": ["the learned potential PET-MAD, with D3's dispersion, relaxed 32 placings, and has a work of separation of 1.03 J/m² for this one", "InN ends, before relaxing and in one cell of its face, in InN, InN at 1.0 Å", "Sr₃Ti₂O₇ ends, before relaxing and in one cell of its face, in SrO, TiO₂ at 2.0 Å"], "other_endings": [], "bonding": "shortest distance across 2.20 Å (O–In, the film's atom first); contacts within 1.17 times their covalent radii and 0.7 Å of both atoms' shortest: O–In 3.3 per nm² at 2.20 Å, Sr–N 3.3 per nm² at 2.59 Å, Sr–In 1.6 per nm² at 3.22 Å", "structure": {"cell_A": [[0.0, 5.723, 0.0], [-10.621, 0.0, 0.0], [0.0, 0.0, 56.0]], "symbols": "In N In N In N In N In N In N In N In N In N In N In N In N In N In N In N In N In N In N In N In N In N In N In N In N In N In N In N In N In N In N In N In N In N In N In N In N In N In N In N In N In N In N In N In N In N In N In N In N O Sr Ti O O Sr O O O Ti Sr O O Sr Ti O O Sr O O O Ti Sr O O Sr Ti O O Sr O O O Ti Sr O O Sr Ti O O Sr O O O Ti Sr O O Sr Ti O O Sr O O O Ti Sr O O Sr Ti O O Sr O O O Ti Sr O O Sr Ti O O Sr O O O Ti Sr O O Sr Ti O O Sr O O O Ti Sr O", "substrate_atoms": 96, "positions_from_the_learned_potential_A": [[-5.31, 5.55, 6.91], [-5.31, 3.54, 6.62], [-7.08, 2.88, 7.55], [-7.08, 0.72, 7.64], [-3.54, 5.71, 9.74], [-3.54, 3.56, 9.67], [-5.31, 2.89, 10.69], [-5.31, 0.71, 10.7], [-5.31, 0.01, 12.74], [-5.31, 3.57, 12.74], [-7.08, 2.87, 13.77], [-7.08, 0.7, 13.77], [-3.54, 0.01, 15.81], [-3.54, 3.57, 15.81], [-5.31, 2.87, 16.83], [-5.31, 0.7, 16.83], [-5.31, 0.01, 18.88], [-5.31, 3.57, 18.88], [-7.08, 2.87, 19.9], [-7.08, 0.7, 19.9], [-3.54, 0.01, 21.94], [-3.54, 3.57, 21.94], [-5.31, 2.87, 22.96], [-5.31, 0.7, 22.96], [-5.26, 0.02, 25.02], [-5.21, 3.57, 25.01], [-7.0, 2.88, 25.89], [-7.07, 0.72, 25.96], [-3.54, 5.66, 28.28], [-3.53, 3.46, 28.35], [-5.46, 2.7, 29.11], [-5.37, 0.6, 29.13], [-1.77, 5.55, 6.91], [-1.77, 3.54, 6.62], [-3.54, 2.88, 7.55], [-3.54, 0.72, 7.64], [-0.0, 5.71, 9.74], [-0.0, 3.56, 9.67], [-1.77, 2.89, 10.69], [-1.77, 0.71, 10.7], [-1.77, 0.01, 12.74], [-1.77, 3.57, 12.74], [-3.54, 2.87, 13.77], [-3.54, 0.7, 13.77], [-0.0, 0.01, 15.81], [-0.0, 3.57, 15.81], [-1.77, 2.87, 16.83], [-1.77, 0.7, 16.83], [-1.77, 0.01, 18.88], [-1.77, 3.57, 18.88], [-3.54, 2.87, 19.9], [-3.54, 0.7, 19.9], [-0.0, 0.01, 21.94], [-0.0, 3.57, 21.94], [-1.77, 2.87, 22.96], [-1.77, 0.7, 22.96], [-1.82, 0.02, 25.02], [-1.87, 3.57, 25.01], [-3.54, 2.83, 26.19], [-3.54, 0.66, 26.15], [-10.61, 0.08, 28.02], [-0.08, 3.65, 27.95], [-1.6, 2.7, 29.11], [-1.71, 0.6, 29.12], [-8.85, 5.55, 6.91], [-8.85, 3.54, 6.62], [-0.0, 2.88, 7.55], [-0.0, 0.72, 7.64], [-7.08, 5.71, 9.74], [-7.08, 3.56, 9.67], [-8.85, 2.89, 10.69], [-8.85, 0.71, 10.7], [-8.85, 0.01, 12.74], [-8.85, 3.57, 12.74], [-10.62, 2.87, 13.77], [-10.62, 0.7, 13.77], [-7.08, 0.01, 15.81], [-7.08, 3.57, 15.81], [-8.85, 2.87, 16.83], [-8.85, 0.7, 16.83], [-8.85, 0.01, 18.88], [-8.85, 3.57, 18.88], [-10.62, 2.87, 19.9], [-10.62, 0.7, 19.9], [-7.08, 0.01, 21.94], [-7.08, 3.57, 21.94], [-8.85, 2.87, 22.96], [-8.85, 0.7, 22.96], [-8.85, 0.03, 24.99], [-8.85, 3.58, 25.01], [-0.07, 2.88, 25.88], [-0.01, 0.73, 25.96], [-7.09, 0.08, 28.03], [-7.0, 3.65, 27.95], [-8.85, 2.83, 28.36], [-8.86, 0.87, 28.99], [-8.82, 2.5, 49.38], [-8.82, 5.38, 49.18], [-8.82, 2.52, 47.47], [-10.15, 1.08, 47.43], [-7.5, 1.08, 47.43], [-8.82, 5.38, 45.45], [-8.82, 2.5, 45.46], [-7.5, 3.94, 43.52], [-10.15, 3.94, 43.52], [-8.82, 2.51, 43.49], [-8.82, 5.37, 41.72], [-8.82, 2.51, 41.53], [-8.82, 5.37, 39.24], [-8.82, 2.51, 39.05], [-8.82, 5.37, 37.28], [-7.5, 1.08, 37.25], [-10.15, 1.08, 37.25], [-8.82, 2.51, 35.31], [-8.82, 5.45, 35.31], [-10.14, 3.89, 33.45], [-7.48, 3.91, 33.46], [-8.83, 5.4, 33.24], [-8.83, 2.53, 31.57], [-8.82, 5.06, 31.48], [-3.51, 2.5, 49.38], [-3.51, 5.38, 49.18], [-3.51, 2.52, 47.47], [-4.84, 1.08, 47.43], [-2.19, 1.08, 47.43], [-3.51, 5.38, 45.45], [-3.51, 2.5, 45.46], [-2.19, 3.94, 43.52], [-4.84, 3.94, 43.52], [-3.51, 2.51, 43.49], [-3.51, 5.37, 41.72], [-3.51, 2.51, 41.53], [-3.51, 5.37, 39.24], [-3.51, 2.51, 39.05], [-3.51, 5.37, 37.28], [-2.19, 1.08, 37.25], [-4.84, 1.08, 37.25], [-3.51, 2.51, 35.33], [-3.51, 5.45, 35.34], [-4.83, 3.91, 33.5], [-2.18, 3.93, 33.5], [-3.52, 5.42, 33.3], [-3.52, 2.6, 31.69], [-3.52, 5.14, 31.51], [-0.86, 5.36, 49.38], [-0.86, 2.52, 49.18], [-0.86, 5.38, 47.47], [-2.19, 3.94, 47.43], [-10.15, 3.94, 47.43], [-0.86, 2.52, 45.45], [-0.86, 5.37, 45.46], [-10.15, 1.08, 43.52], [-2.19, 1.08, 43.52], [-0.86, 5.37, 43.49], [-0.86, 2.51, 41.72], [-0.86, 5.37, 41.53], [-0.86, 2.51, 39.24], [-0.86, 5.37, 39.05], [-0.86, 2.51, 37.28], [-10.15, 3.94, 37.25], [-2.19, 3.94, 37.25], [-0.85, 5.43, 35.28], [-0.84, 2.4, 35.29], [-2.18, 1.1, 33.26], [-10.17, 1.08, 33.18], [-0.86, 2.6, 33.37], [-0.9, 5.45, 31.41], [-0.96, 2.83, 31.23], [-6.17, 5.36, 49.38], [-6.17, 2.52, 49.18], [-6.17, 5.38, 47.47], [-7.5, 3.94, 47.43], [-4.84, 3.94, 47.43], [-6.17, 2.52, 45.45], [-6.17, 5.37, 45.46], [-4.84, 1.08, 43.52], [-7.5, 1.08, 43.52], [-6.17, 5.37, 43.49], [-6.17, 2.51, 41.72], [-6.17, 5.37, 41.53], [-6.17, 2.51, 39.24], [-6.17, 5.37, 39.05], [-6.17, 2.51, 37.28], [-4.84, 3.94, 37.25], [-7.5, 3.94, 37.25], [-6.17, 5.44, 35.28], [-6.18, 2.4, 35.29], [-7.49, 1.1, 33.19], [-4.86, 1.08, 33.27], [-6.17, 2.6, 33.37], [-6.13, 5.44, 31.42], [-6.07, 2.83, 31.24]], "relaxed_positions_A": [[-5.31, 5.55, 6.91], [-5.31, 3.54, 6.62], [-7.08, 2.88, 7.55], [-7.08, 0.72, 7.64], [-3.54, 5.71, 9.74], [-3.54, 3.56, 9.67], [-5.31, 2.89, 10.69], [-5.31, 0.71, 10.7], [-5.31, 0.01, 12.74], [-5.31, 3.57, 12.74], [-7.08, 2.87, 13.77], [-7.08, 0.7, 13.77], [-3.54, 0.01, 15.81], [-3.54, 3.57, 15.81], [-5.31, 2.87, 16.83], [-5.31, 0.7, 16.83], [-5.31, 0.01, 18.88], [-5.31, 3.57, 18.88], [-7.08, 2.87, 19.9], [-7.08, 0.7, 19.9], [-3.54, 0.01, 21.94], [-3.54, 3.57, 21.94], [-5.31, 2.87, 22.96], [-5.31, 0.7, 22.96], [-5.25, 0.02, 25.03], [-5.21, 3.57, 25.01], [-7.0, 2.87, 25.89], [-7.06, 0.72, 25.96], [-3.54, 5.65, 28.3], [-3.53, 3.45, 28.35], [-5.46, 2.7, 29.12], [-5.36, 0.6, 29.13], [-1.77, 5.55, 6.91], [-1.77, 3.54, 6.62], [-3.54, 2.88, 7.55], [-3.54, 0.72, 7.64], [-0.0, 5.71, 9.74], [-0.0, 3.56, 9.67], [-1.77, 2.89, 10.69], [-1.77, 0.71, 10.7], [-1.77, 0.01, 12.74], [-1.77, 3.57, 12.74], [-3.54, 2.87, 13.77], [-3.54, 0.7, 13.77], [0.0, 0.01, 15.81], [0.0, 3.57, 15.81], [-1.77, 2.87, 16.83], [-1.77, 0.7, 16.83], [-1.77, 0.01, 18.88], [-1.77, 3.57, 18.88], [-3.54, 2.87, 19.9], [-3.54, 0.7, 19.9], [0.0, 0.01, 21.94], [0.0, 3.57, 21.94], [-1.77, 2.87, 22.96], [-1.77, 0.7, 22.96], [-1.83, 0.02, 25.03], [-1.87, 3.57, 25.01], [-3.54, 2.83, 26.2], [-3.54, 0.66, 26.16], [-10.61, 0.07, 28.02], [-0.08, 3.64, 27.94], [-1.6, 2.7, 29.12], [-1.71, 0.6, 29.13], [-8.85, 5.55, 6.91], [-8.85, 3.54, 6.62], [0.0, 2.88, 7.55], [-0.0, 0.72, 7.64], [-7.08, 5.71, 9.74], [-7.08, 3.56, 9.67], [-8.85, 2.89, 10.69], [-8.85, 0.71, 10.7], [-8.85, 0.01, 12.74], [-8.85, 3.57, 12.74], [-10.62, 2.87, 13.77], [-10.62, 0.7, 13.77], [-7.08, 0.01, 15.81], [-7.08, 3.57, 15.81], [-8.85, 2.87, 16.83], [-8.85, 0.7, 16.83], [-8.85, 0.01, 18.88], [-8.85, 3.57, 18.88], [-10.62, 2.87, 19.9], [-10.62, 0.7, 19.9], [-7.08, 0.01, 21.94], [-7.08, 3.57, 21.94], [-8.85, 2.87, 22.96], [-8.85, 0.7, 22.96], [-8.85, 0.03, 24.99], [-8.85, 3.58, 25.01], [-0.07, 2.87, 25.89], [-0.01, 0.72, 25.95], [-7.08, 0.07, 28.03], [-6.99, 3.64, 27.95], [-8.85, 2.82, 28.39], [-8.85, 0.86, 28.98], [-8.83, 2.51, 49.4], [-8.83, 5.39, 49.2], [-8.83, 2.53, 47.49], [-10.16, 1.09, 47.45], [-7.5, 1.09, 47.45], [-8.83, 5.39, 45.46], [-8.83, 2.51, 45.48], [-7.5, 3.95, 43.54], [-10.16, 3.95, 43.54], [-8.83, 2.52, 43.51], [-8.83, 5.38, 41.74], [-8.83, 2.52, 41.55], [-8.83, 5.38, 39.26], [-8.83, 2.52, 39.07], [-8.83, 5.38, 37.3], [-7.5, 1.09, 37.27], [-10.16, 1.09, 37.27], [-8.83, 2.52, 35.33], [-8.83, 5.46, 35.32], [-10.15, 3.9, 33.46], [-7.49, 3.92, 33.47], [-8.83, 5.4, 33.26], [-8.83, 2.54, 31.6], [-8.82, 5.06, 31.49], [-3.52, 2.51, 49.4], [-3.52, 5.39, 49.2], [-3.52, 2.53, 47.49], [-4.85, 1.09, 47.45], [-2.19, 1.09, 47.45], [-3.51, 5.39, 45.46], [-3.52, 2.51, 45.48], [-2.19, 3.95, 43.54], [-4.85, 3.95, 43.54], [-3.52, 2.52, 43.51], [-3.52, 5.38, 41.74], [-3.52, 2.52, 41.55], [-3.52, 5.38, 39.26], [-3.52, 2.52, 39.07], [-3.52, 5.38, 37.3], [-2.19, 1.09, 37.27], [-4.85, 1.09, 37.27], [-3.52, 2.52, 35.35], [-3.52, 5.46, 35.35], [-4.84, 3.92, 33.51], [-2.18, 3.93, 33.51], [-3.52, 5.43, 33.32], [-3.52, 2.61, 31.7], [-3.52, 5.15, 31.52], [-0.86, 5.37, 49.4], [-0.86, 2.53, 49.2], [-0.86, 5.39, 47.49], [-2.19, 3.95, 47.45], [-10.16, 3.95, 47.45], [-0.86, 2.53, 45.46], [-0.86, 5.38, 45.48], [-10.16, 1.09, 43.54], [-2.19, 1.09, 43.54], [-0.86, 5.38, 43.51], [-0.86, 2.52, 41.74], [-0.86, 5.38, 41.55], [-0.86, 2.52, 39.26], [-0.86, 5.38, 39.07], [-0.86, 2.52, 37.3], [-10.16, 3.95, 37.27], [-2.19, 3.95, 37.27], [-0.86, 5.44, 35.3], [-0.85, 2.41, 35.3], [-2.18, 1.11, 33.28], [-10.18, 1.09, 33.2], [-0.86, 2.6, 33.4], [-0.91, 5.45, 31.43], [-0.97, 2.85, 31.22], [-6.17, 5.37, 49.4], [-6.17, 2.53, 49.2], [-6.17, 5.39, 47.49], [-7.5, 3.95, 47.45], [-4.85, 3.95, 47.45], [-6.17, 2.53, 45.46], [-6.17, 5.38, 45.48], [-4.84, 1.09, 43.54], [-7.5, 1.09, 43.54], [-6.17, 5.38, 43.51], [-6.17, 2.52, 41.74], [-6.17, 5.38, 41.55], [-6.17, 2.52, 39.26], [-6.17, 5.38, 39.07], [-6.17, 2.52, 37.3], [-4.84, 3.95, 37.27], [-7.5, 3.95, 37.27], [-6.18, 5.44, 35.3], [-6.19, 2.41, 35.3], [-7.49, 1.11, 33.2], [-4.86, 1.1, 33.28], [-6.17, 2.6, 33.4], [-6.13, 5.44, 31.44], [-6.07, 2.85, 31.23]], "largest_force_eV_per_A": 0.029}, "notes_on_the_results": {"warnings": ["r²SCAN all but closes InN's gap, so its edges are less sure."]}, "run_times": ["structure search with the learned potential PET-MAD and D3 (192 atoms): 410 s on 16 vCPUs (AMD EPYC).", "r²SCAN+rVV10 potentials and edges of a bulk crystal in our DFT code, 2 runs (4 to 12 atoms): 4 to 9 s each on 16 vCPUs (AMD EPYC).", "HSE06 band edges of a bulk crystal in our DFT code, 2 runs (4 to 12 atoms): 6 to 14 s each on 16 vCPUs (AMD EPYC).", "r²SCAN+rVV10 relaxation of a slab in our DFT code, 3 runs (96 to 192 atoms): 60 to 736 s each on 16 vCPUs (AMD EPYC, Intel Xeon).", "r²SCAN+rVV10 single point of a slab in our DFT code, 3 runs (96 to 192 atoms): 32 to 209 s each on 16 vCPUs (AMD EPYC)."]}